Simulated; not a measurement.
{"title": "Sb dissolved in Ti₃SiC₂", "series": ["Guests in Ti₃SiC₂, between the sites", "Guests in Ti₃SiC₂, on the C site", "Guests in Ti₃SiC₂, on the Si site", "Guests in Ti₃SiC₂, on the Ti site", "Sb in conducting carbides, between the sites", "Sb in conducting carbides, on a metal's site", "Sb in conducting carbides, on a non-metal's site"], "method": "Plane-wave PAW DFT in our DFT code, in a neutral periodic cell of the ideal crystal, of fixed size, at 0 K, with no zero-point energy or spin–orbit coupling. The learned potential PET-OMat-S 1.0 proposed starting structures, and gives none of the values. r²SCAN relaxed them with quicker settings: a 2×2×2 k-mesh, a smearing of 0.2 eV, coarser grids, larger cores for a host's late metals, and plane waves that fade out around 390 eV. r²SCAN's energies are single points at those structures, on a 6×6×4 mesh (interpolated from a coarser one) with that cutoff at 390 eV and a search for lower electronic and magnetic states, and are extrapolated from a smearing of 0.1 eV to none. PBEsol, RPBE and optB86b-vdW gave single points on the coarse mesh, with spin only where r²SCAN has moments and with those structures stretched to each one's own lattice, and take r²SCAN's correction for the mesh.", "definitions": "A solution energy is that of putting one guest atom in the crystal, and is positive where that costs energy. The guest comes from rhombohedral Sb. A removed host atom joins its own pure element (hexagonal close-packed Ti; diamond-cubic Si; diamond), so energies for different sites aren't for one equilibrium. A relaxation volume is by how much the defect would swell the crystal at a fixed shape (which the bulk modulus also assumes), from the cell's pressure. The strain energy is roughly what that swelling would take off the solution energy, and hasn't been taken off.", "known_errors": "These solution energies haven't been checked against measurements. In tests, a final mesh 1.6 times as dense moved 9 solution energies by 0.03 eV on average (0.9% of their size, and 0.06 eV at most). Cells of twice the size moved 15 solution energies by 0.05 eV on average (1.4% of their size, and 0.19 eV at most). VASP in our DFT code's place moved 9 solution energies by 0.01 eV on average (0.3% of their size, and 0.03 eV at most).", "host": {"name": "Ti₃SiC₂", "structure": "layered MAX phase", "space_group": "P6_3/mmc (194)", "r²SCAN lattice constants, Å": [3.067, 3.067, 17.681], "r²SCAN bulk modulus, GPa": 193, "supercell": "192 sites, at least 12.27 Å from their images", "formation energy, eV per atom": {"r²SCAN": -0.97, "PBEsol": -0.93, "RPBE": -0.86, "optB86b-vdW": -0.93}, "r²SCAN mean Bader charges, e": {"Ti": 1.62, "Si": -1.04, "C": -1.92}}, "sites": {"on the Ti site": {"solution energy, eV": {"against pure Ti": {"r²SCAN": 5.82, "PBEsol": 5.55, "RPBE": 5.45, "optB86b-vdW": 5.65}}, "agreement": "r²SCAN, PBEsol, RPBE and optB86b-vdW put it from 5.45 to 5.82 eV, a spread of 6% of r²SCAN's value.", "in r²SCAN": {"guest's nearest atoms' distances, Å": {"C": [2.3, 2.3, 2.3], "Si": [2.87, 2.87, 2.89]}, "guest's Bader charge, e": 0.87, "guest's Bader volume, Å³": 18.2, "guest's moment, μB": 0.0, "relaxation volume, Å³": 8.0, "those distances in the perfect crystal, Å": {"C": [2.09, 2.09, 2.09], "Si": [2.7, 2.7, 2.7]}, "guest's distance from the site, Å": 0.34, "largest move of a host atom, Å": 0.55, "strain energy of the fixed cell, eV": 0.02, "atoms around the guest (x y z from it, Å)": "C 1.56 0.91 1.43; C -0.01 -1.80 1.43; C -1.57 0.90 1.43; Si -0.01 2.29 -1.73; Si -1.99 -1.14 -1.73; Si 2.00 -1.15 -1.73; Ti 3.10 0.01 0.35; Ti 1.54 -2.69 0.35; Ti -1.55 -2.69 0.36; Ti 1.55 2.69 0.36; Ti -3.11 0.01 0.35; Ti -1.56 2.69 0.35; Ti 1.53 -0.88 2.72; Ti -0.01 1.77 2.71; Ti -1.54 -0.88 2.71", "each Wyckoff site's energy over the lowest, with the quicker settings, eV": [["2a", 1.77], ["4f", 0.0]]}}, "on the Si site": {"solution energy, eV": {"against pure Si": {"r²SCAN": 0.34, "PBEsol": 0.37, "RPBE": 0.43, "optB86b-vdW": 0.39}}, "agreement": "r²SCAN, PBEsol, RPBE and optB86b-vdW put it from 0.34 to 0.43 eV, a spread of 26% of r²SCAN's value.", "in r²SCAN": {"guest's nearest atoms' distances, Å": {"Ti": [2.75, 2.75, 2.75, 2.75, 2.75, 2.75], "Si": [3.18, 3.19, 3.19, 3.19, 3.19, 3.19]}, "guest's Bader charge, e": -0.95, "guest's Bader volume, Å³": 25.0, "guest's moment, μB": 0.0, "relaxation volume, Å³": 7.3, "those distances in the perfect crystal, Å": {"Ti": [2.7, 2.7, 2.7, 2.7, 2.7, 2.7], "Si": [3.07, 3.07, 3.07, 3.07, 3.07, 3.07]}, "guest's distance from the site, Å": 0.0, "largest move of a host atom, Å": 0.12, "strain energy of the fixed cell, eV": 0.01, "atoms around the guest (x y z from it, Å)": "Ti 0.00 -1.81 -2.06; Ti -1.57 0.91 -2.06; Ti -1.57 0.91 2.06; Ti 0.00 -1.81 2.06; Ti 1.57 0.91 2.06; Ti 1.57 0.91 -2.06; Si -1.57 -2.77 0.00; Si 1.61 2.75 0.00; Si -3.19 0.01 0.00; Si -1.60 2.75 0.00; Si 1.59 -2.76 0.00; Si 3.19 0.02 0.00"}}, "on the C site": {"solution energy, eV": {"against pure C": {"r²SCAN": 6.89, "PBEsol": 6.6, "RPBE": 6.57, "optB86b-vdW": 6.62}}, "agreement": "r²SCAN, PBEsol, RPBE and optB86b-vdW put it from 6.57 to 6.89 eV, a spread of 5% of r²SCAN's value.", "in r²SCAN": {"guest's nearest atoms' distances, Å": {"Ti": [2.41, 2.41, 2.41, 2.49, 2.5, 2.5], "C": [3.12, 3.12, 3.12, 3.12, 3.12, 3.12]}, "guest's Bader charge, e": -0.89, "guest's Bader volume, Å³": 21.1, "guest's moment, μB": 0.0, "relaxation volume, Å³": 23.0, "those distances in the perfect crystal, Å": {"Ti": [2.09, 2.09, 2.09, 2.19, 2.19, 2.19]}, "guest's distance from the site, Å": 0.2, "largest move of a host atom, Å": 0.43, "strain energy of the fixed cell, eV": 0.14, "atoms around the guest (x y z from it, Å)": "Ti 1.83 -1.05 -1.17; Ti -1.83 -1.05 -1.17; Ti 0.00 2.11 -1.17; Ti -1.68 0.97 1.57; Ti 1.68 0.97 1.57; Ti 0.00 -1.94 1.57; C 1.56 -2.69 0.18; C 3.11 -0.01 0.18; C -1.56 -2.69 0.18; C 1.55 2.70 0.18; C -1.55 2.70 0.18; C -3.11 -0.01 0.18; C 0.00 1.79 2.77; C -1.55 -0.89 2.77; C 1.55 -0.89 2.77"}}, "added, as an interstitial": {"solution energy, eV": {"r²SCAN": 1.45, "PBEsol": 1.32, "RPBE": 1.54, "optB86b-vdW": 1.57}, "agreement": "r²SCAN, PBEsol, RPBE and optB86b-vdW put it from 1.32 to 1.57 eV, a spread of 17% of r²SCAN's value.", "in r²SCAN": {"form": "The guest is on a site of Si, 0.05 Å from its centre. Empty or shared site: Si (3.0 Å from the guest). An atom of Si (3.3 Å from the guest) lies off the sites, 2.37 Å from an atom of Si. An atom of Si (4.1 Å from the guest) lies off the sites, 2.36 Å from an atom of Si.", "guest's nearest atoms' distances, Å": {"Ti": [2.74, 2.74, 2.75, 2.75, 2.79, 2.79], "Si": [3.13, 3.15, 3.17, 3.2, 3.27, 3.4]}, "guest's Bader charge, e": -0.94, "guest's Bader volume, Å³": 25.6, "guest's moment, μB": 0.0, "relaxation volume, Å³": 16.4, "atoms around the guest (x y z from it, Å)": "Ti -0.05 -1.79 2.07; Ti -0.05 -1.79 -2.07; Ti 1.49 0.96 2.10; Ti 1.49 0.96 -2.10; Ti -1.61 0.93 -2.07; Ti -1.61 0.93 2.07; Si 1.43 -2.79 0.00; Si -3.15 0.06 0.00; Si -1.62 -2.72 0.00; Si -1.70 2.71 0.00; Si 2.94 1.43 0.00; Si 1.30 3.14 0.00", "strain energy of the fixed cell, eV": 0.07}}}, "run_times": ["r²SCAN relaxation of the perfect supercell, in our DFT code (192 atoms): 189 s on 16 vCPUs (AMD EPYC).", "r²SCAN single points at the full cutoff, on the fine mesh with a search for lower electronic states, and on the coarse mesh, in our DFT code (192 atoms): 1,131 s on 32 vCPUs (AMD EPYC).", "single points in PBEsol, RPBE, optB86b-vdW, in our DFT code (192 atoms): 349 s on 8 vCPUs (AMD EPYC).", "relaxations of a reference crystal or molecule in each functional, in our DFT code, 10 runs (2 to 12 atoms): 4 to 56 s each on 8 vCPUs (AMD EPYC).", "a search for single sites' forms with the learned potential PET-OMat-S 1.0, which only proposes structures, 3 runs (192 atoms): 57 to 133 s each on 4 vCPUs (AMD EPYC, Intel Xeon).", "r²SCAN relaxations of one site, in our DFT code, 3 runs (192 atoms): 187 to 462 s each on 8 vCPUs (AMD EPYC 9755).", "r²SCAN single points at the full cutoff, on the fine mesh with a search for lower electronic states, and on the coarse mesh, in our DFT code, 5 runs (192 to 193 atoms): 53 to 63 s each on one H100.", "single points in PBEsol, RPBE, optB86b-vdW, in our DFT code, 4 runs (192 to 193 atoms): 12 to 27 s each on one H100.", "a search for forms and paths with the learned potential PET-OMat-S 1.0, which only proposes structures, 2 runs (193 atoms): 2,368 to 2,674 s each on 8 vCPUs (Intel Xeon).", "a stretch of the search for the lowest path, which is many r²SCAN relaxations and elastic bands, in our DFT code (193 atoms): 2,616 s on one H100."]}